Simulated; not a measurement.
{"formula": "Pu2(CN2)N2", "space_group": "P-3m1", "property": "orbital make-up of the electronic states", "method": {"name": "r²SCAN, with Löwdin's projections of the states", "program": "our DFT code", "known_error": "In our tests on 61 crystals, our DFT code and VASP agreed within 0.05 eV on a centre and 1 point on a share nine times in ten, but another choice of orbitals often changes a share by 10 to 60% of itself, and typically moves a centre by 0.1 eV, or by 0.3 for an early metal's d and 0.7 for a metal's p."}, "notes": ["Our DFT code projects the states on free atoms' orbitals, made orthogonal by Löwdin's method, and our own script averages over energy, so counts and shares are approximate.", "A shell's centre is the mean energy of the middle 80% of its filled states, over all its element's atoms, and its marks are the means around their 10% and 90% points. Its count includes its share of the bonds, so a formally empty shell has one too.", "What a shell has below the lowest energy that is counted, as in the 2s bands of N, O and F, is left out, so its count can be short.", "Energies are from the valence-band top, and states are counted down to −12 eV. A shell may have gaps between its marks, so its centre is a mean and needn't be a level. Weight in a distant band can pull a mark far out, and the centre too.", "In reality the 5f states of Pu are much changed by spin–orbit coupling and by correlation, which are left out, so their figures are only a rough guide.", "The shares of the highest filled and the lowest empty state are means over any states that are degenerate with them. Those within 0.3 eV can differ, since a flatter band nearby can outweigh that state.", "The rest of the states lies in shells that aren't named, such as most elements' outer s, or in no orbital, as between the atoms. Most metals' empty p shells aren't projected on, so their neighbours' counts and shares take in part of that weight.", "The d shell of Pu is wide enough to take in part of the neighbours' states, so its weight in the filled states can be too high.", "The remaining notes are on the crystal's structure and ground state.", "A partly filled 5f shell has several states in r²SCAN, and a calculation can end in one that is up to 0.1 eV per atom above the lowest, with another gap and another ranking of the magnetic orders.", "r²SCAN puts the filled 5f levels of plutonium too high and the empty ones too low, so the real gap may be much wider than r²SCAN's. Spin–orbit coupling, which is left out, splits the 5f bands of plutonium, and may change the band gap markedly.", "r²SCAN can choose the wrong magnetic order, or give one to a crystal that really has none."], "caution": "The crystal's structure or ground state is in some doubt; see the notes after the results.", "structure": {"cell": {"a": 3.809, "c": 8.139}, "sites": [["Pu", "2d", "1/3", "2/3", 0.3264], ["C", "1a", 0, 0, 0], ["N", "2c", 0, 0, 0.1509], ["N", "2d", "1/3", "2/3", 0.6014]], "relaxed_in": "r²SCAN", "starting_structure": "a guess, made by putting other elements into another crystal's structure, and relaxing or resizing it with learned potentials"}, "values": {"filled_shells": {"Pu 6d": {"electrons_per_atom": 1.5, "centre_eV": -3.61, "lower_mark_eV": -6.8, "upper_mark_eV": -1.6}, "Pu 5f": {"electrons_per_atom": 4.9, "centre_eV": -1.35, "lower_mark_eV": -3.0, "upper_mark_eV": -0.4}, "C 2p": {"electrons_per_atom": 1.9, "centre_eV": -6.33, "lower_mark_eV": -6.8, "upper_mark_eV": -5.0}, "N 2p": {"electrons_per_atom": 3.8, "centre_eV": -3.63, "lower_mark_eV": -6.8, "upper_mark_eV": -1.4}}, "shares_within_0.3_eV_of_the_valence_band_top_percent": {"Pu 5f": 67, "N 2p": 26, "Pu 6d": 3, "the rest": 2}, "shares_within_0.3_eV_of_the_conduction_band_bottom_percent": {"Pu 5f": 92, "Pu 6d": 4, "N 2p": 3, "C 2p": 1, "the rest": 1}, "shares_of_the_highest_filled_state_percent": {"Pu 5f": 55, "N 2p": 38, "Pu 6d": 3, "the rest": 4}, "shares_of_the_lowest_empty_state_percent": {"Pu 5f": 93, "Pu 6d": 3, "N 2p": 2, "the rest": 1}, "other_spins_edge_below_the_valence_band_top_eV": 0.71, "other_spins_edge_above_the_conduction_band_bottom_eV": 1.12, "top_and_bottom_have_opposite_spins": false}, "ground_state": {"method": "r²SCAN", "program": "our DFT code", "energy_above_hull_meV_per_atom": null, "magnetic_order": "ferromagnetic"}, "notes_on_the_results": {"notes": ["The remaining notes are on the crystal's structure and ground state.", "The ground state's moments on plutonium are the spins alone, without the orbital moments that spin–orbit coupling brings. The real moments on plutonium, and their order, may be quite different, or they may vanish.", "An order of the f orbitals strains the crystal by up to 0.8% and shifts atoms by up to 0.06 Å, which is averaged out in the structure that is given.", "The f electrons can settle in several states here, and a plain start needn't reach the lowest. So after a first relaxation and search of the magnetic orders, our DFT code searched for it, on coarse settings and with no symmetry imposed. The r²SCAN structure and order were then found again, starting from that search's orbitals, which may have less symmetry than the structure that is given. A lower state may still exist, as in a larger cell. The crystal isn't compared with competing phases, since their orbitals weren't searched in that way. The ground state wasn't run with spin–orbit coupling, since such a run can't be started from chosen orbitals here."]}, "run_times": {"this_property": ["Our DFT code, r²SCAN single point with density of states (7 atoms, 324 k-points, 2,023-point k-mesh for the density of states, spin-polarised): 12 min on 4 vCPUs (Intel Xeon)."]}}